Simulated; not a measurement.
{"material": "amorphous Si₆₇Y₂₆Ti₇ oxide", "family": "silicate, aluminate and oxynitride glasses", "design": {"Al": 0, "Mg": 0, "Sr": 0, "La": 0, "Y": 26, "Sc": 0, "Ta": 0, "Ti": 7, "nitrogen": 0}, "nominal_atomic_percent": {"Si": 23.34, "Y": 9.06, "Ti": 2.44, "O": 65.16}, "method": "One small cell of this glass, which a learned potential quenched from the melt. r²SCAN in the DFT code relaxed the atoms without spin, in a cell whose volume the potential had set, and HSE06 was run on the result. A gap lies between a cell's highest filled and lowest empty levels at Γ, so tail and defect states count. The formation energy is from the elements' crystals and O₂ and N₂ molecules, with no correction. The quench is many orders of magnitude faster than any real melt's, and the glass has no hydrogen or pores, so a deposited film may be denser or lighter. This composition may crystallise or unmix when it is really melted.", "check_against_measurements": "None of these values has been checked against measurements.", "atoms_in_the_cell": {"O": 54, "Si": 19, "Ti": 2, "Y": 8}, "shows_crystalline_order": false, "formation_energy_ev_per_atom": -3.163, "r2scan_gap_ev": 4.251, "hse06_gap_ev": 5.621, "relaxation": {"converged": true, "steps": 7, "energy_change_ev": -0.135, "largest_force_left_ev_per_angstrom": 0.053}, "structure_from_the_learned_potential": {"cubic_cell_side_angstrom": 10.613, "positions_angstrom": {"O": [[10.332, 4.567, 4.537], [3.403, 6.43, 8.201], [3.571, 5.166, 4.481], [4.439, 2.669, 5.208], [2.067, 4.018, 1.734], [9.219, 0.064, 8.898], [4.426, 0.211, 4.218], [8.273, 4.361, 6.01], [7.269, 6.908, 0.126], [0.183, 7.703, 2.575], [7.195, 10.025, 7.42], [6.976, 10.121, 10.282], [9.295, 0.183, 6.013], [5.298, 4.825, 6.325], [0.719, 2.535, 6.993], [8.121, 1.969, 7.328], [10.563, 2.505, 1.719], [3.813, 8.825, 5.806], [8.767, 0.819, 0.887], [8.081, 5.973, 3.78], [3.116, 2.127, 8.223], [5.242, 3.091, 9.359], [1.441, 0.116, 7.894], [1.646, 6.838, 5.684], [9.146, 9.267, 3.69], [2.981, 7.256, 2.56], [4.679, 0.457, 9.56], [9.527, 6.194, 9.787], [0.448, 8.141, 7.557], [7.014, 10.421, 4.701], [7.856, 7.582, 8.198], [4.715, 3.601, 1.642], [9.431, 8.916, 0.13], [4.854, 9.069, 0.782], [2.67, 8.575, 9.684], [5.386, 8.353, 3.417], [1.079, 9.593, 4.28], [7.61, 4.607, 1.631], [6.148, 4.157, 3.971], [0.22, 10.455, 2.028], [9.609, 6.713, 5.846], [0.394, 4.016, 10.13], [10.527, 5.229, 1.806], [1.49, 6.391, 10.026], [2.963, 2.048, 3.096], [5.758, 6.131, 2.276], [7.221, 5.066, 8.964], [5.465, 8.658, 8.776], [4.134, 6.481, 0.128], [0.384, 5.462, 7.756], [9.175, 1.235, 3.622], [3.133, 2.08, 0.288], [6.086, 7.962, 6.248], [2.495, 1.095, 5.747]], "Si": [[0.38, 6.746, 6.715], [8.573, 10.519, 4.501], [8.439, 0.405, 7.464], [9.029, 5.43, 5.037], [8.554, 10.234, 10.41], [0.099, 9.203, 3.113], [0.342, 5.463, 9.382], [7.935, 6.462, 9.358], [3.557, 1.5, 4.518], [9.834, 1.128, 2.061], [6.632, 8.516, 7.648], [4.071, 1.963, 9.544], [6.867, 5.153, 2.938], [3.021, 6.998, 9.646], [0.525, 3.906, 1.159], [5.415, 9.708, 10.043], [1.937, 1.555, 7.282], [3.301, 2.897, 1.713], [4.805, 4.211, 4.885]], "Ti": [[4.554, 7.581, 1.894], [5.391, 9.365, 4.825]], "Y": [[1.832, 9.372, 6.151], [6.63, 3.616, 7.531], [4.01, 6.686, 6.226], [9.734, 2.708, 5.71], [0.699, 9.241, 9.408], [5.756, 4.893, 0.248], [9.057, 6.786, 1.508], [1.553, 5.94, 3.414]]}}, "structure_relaxed_by_dft": {"cubic_cell_side_angstrom": 10.613, "positions_angstrom": {"O": [[10.32, 4.588, 4.56], [3.405, 6.434, 8.226], [3.57, 5.126, 4.444], [4.458, 2.631, 5.146], [2.064, 3.982, 1.702], [9.195, 0.092, 8.88], [4.396, 0.163, 4.2], [8.264, 4.388, 6.037], [7.287, 6.933, 0.154], [0.187, 7.688, 2.583], [7.164, 10.047, 7.412], [6.98, 10.079, 10.271], [9.29, 0.201, 6.011], [5.271, 4.77, 6.321], [0.719, 2.558, 6.977], [8.088, 1.986, 7.301], [10.53, 2.504, 1.73], [3.839, 8.766, 5.787], [8.751, 0.816, 0.874], [8.083, 5.997, 3.805], [3.13, 2.151, 8.198], [5.256, 3.088, 9.363], [1.463, 0.141, 7.878], [1.641, 6.818, 5.677], [9.151, 9.261, 3.693], [2.99, 7.345, 2.569], [4.694, 0.452, 9.511], [9.518, 6.174, 9.803], [0.482, 8.147, 7.559], [7.008, 10.432, 4.718], [7.868, 7.615, 8.214], [4.7, 3.607, 1.673], [9.465, 8.942, 0.106], [4.822, 9.094, 0.772], [2.643, 8.558, 9.717], [5.445, 8.356, 3.414], [1.088, 9.586, 4.278], [7.625, 4.66, 1.655], [6.178, 4.158, 3.99], [0.208, 10.455, 2.046], [9.609, 6.735, 5.876], [0.364, 3.991, 10.134], [10.547, 5.22, 1.827], [1.498, 6.343, 10.052], [2.95, 2.014, 3.064], [5.732, 6.137, 2.308], [7.186, 5.121, 8.972], [5.464, 8.643, 8.768], [4.125, 6.488, 0.164], [0.389, 5.472, 7.769], [9.157, 1.235, 3.622], [3.157, 2.066, 0.267], [6.111, 7.941, 6.243], [2.486, 1.107, 5.725]], "Si": [[0.392, 6.751, 6.73], [8.556, 10.513, 4.51], [8.42, 0.419, 7.45], [9.027, 5.452, 5.067], [8.549, 10.227, 10.39], [0.103, 9.196, 3.125], [0.34, 5.449, 9.391], [7.935, 6.499, 9.376], [3.554, 1.464, 4.48], [9.81, 1.112, 2.058], [6.633, 8.521, 7.638], [4.087, 1.956, 9.522], [6.863, 5.182, 2.966], [3.012, 6.987, 9.677], [0.517, 3.892, 1.156], [5.409, 9.7, 10.03], [1.939, 1.576, 7.265], [3.311, 2.871, 1.696], [4.806, 4.181, 4.866]], "Ti": [[4.557, 7.606, 1.881], [5.39, 9.345, 4.811]], "Y": [[1.882, 9.359, 6.132], [6.628, 3.651, 7.56], [4.01, 6.648, 6.251], [9.72, 2.716, 5.681], [0.721, 9.288, 9.395], [5.758, 4.895, 0.279], [9.043, 6.749, 1.531], [1.601, 5.939, 3.399]]}}, "run_times": ["a learned potential's quench at 7 K/ps in LAMMPS, 4 melts to a run, 4 runs (399 atoms): 3,159 to 3,366 s each on 4 vCPUs (AMD EPYC).", "a learned potential's quench of 6 small cells in LAMMPS (83 atoms): 234 s on 4 vCPUs (AMD EPYC).", "r²SCAN relaxation, 6 runs (78 to 83 atoms): 34 to 71 s each on 16 vCPUs (AMD EPYC, Intel Xeon).", "r²SCAN single point, 6 runs (78 to 83 atoms): 8 to 26 s each on 16 vCPUs (Intel Xeon).", "HSE06 single point, 6 runs (78 to 83 atoms): 13 to 39 s each on 16 vCPUs (AMD EPYC, Intel Xeon)."]}